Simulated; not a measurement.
{"formula": "BaAsF5", "space_group": "P-1", "property": "phonon spectrum", "method": {"name": "harmonic phonons by finite displacements in r²SCAN", "program": "The DFT code for the forces and phonopy 4.13 for the interpolation, with our own scripts for the force constants and sums", "known_error": "In our tests of r²SCAN on insulators without moments, the highest optical frequency at Γ, without any longitudinal shift, was typically 1.3% from the measured one (91 crystals) and the entropy at 298 K 1.2% (62), with nine in ten within about 6 and 4%, but one soft polar mode was 30% too low."}, "notes": ["The force constants are from frozen waves at 8 distinct wavevectors, on a superlattice that is at least 9 Å across.", "The LO–TO splitting is from Born charges and ε∞ found by perturbation theory with r²SCAN.", "The optical frequencies at Γ are without the shift of the longitudinal modes.", "On a superlattice under 10 Å across the displacements may be off by 5% or more, since it has few of the long waves on which they rest.", "The sums over the modes are given whether or not the crystal survives to each temperature, and leave out anharmonicity and thermal expansion.", "An instability between the calculated wavevectors could be missed, as could a weak one to a uniform strain.", "The Debye temperature is that of a Debye spectrum with the same mean frequency, and can lie far from the usual one, which rests on the sound waves.", "The dispersion's lines are in the reciprocal axes of the conventional cell, and run from Γ up to the wave that doubles the primitive cell. A point with * is interpolated, which is least sure for the lowest branches, and can make a real mode imaginary. At ζ = 0 the longitudinal modes have their shift for that direction. On a superlattice under 10 Å across, a low mode with * can be off by half or more, as one was in our test of HfVGe.", "Wavevectors q are in the reciprocal axes of the conventional cell.", "The remaining notes are on the crystal's structure and ground state.", "The gap of a halide in r²SCAN is typically 25 to 35% too narrow, by our tests."], "values": {"has_imaginary_modes": false, "highest_frequency_cm-1": 644, "optical_frequencies_at_gamma_cm-1": [47, 67, 70, 80, 85, 93, 97, 103, 104, 113, 125, 126, 132, 141, 162, 171, 179, 196, 202, 213, 214, 220, 240, 251, 260, 271, 282, 302, 313, 328, 336, 337, 346, 484, 490, 538, 553, 592, 606], "highest_longitudinal_frequency_at_gamma_cm-1": 641, "frequencies_at_zone_boundary_cm-1": {"q = (0, 0, 1/2)": [29, 35, 36, 49, 58, 69, 77, 86, 94, 97, 106, 109, 109, 115, 123, 148, 149, 155, 171, 174, 204, 207, 214, 218, 242, 244, 266, 274, 286, 290, 309, 329, 334, 334, 346, 351, 485, 502, 555, 584, 593, 608], "q = (0, 1/2, 0)": [38, 46, 56, 58, 69, 72, 76, 81, 86, 86, 107, 110, 122, 123, 138, 142, 146, 152, 175, 178, 198, 209, 209, 219, 232, 244, 261, 267, 280, 281, 294, 325, 331, 336, 336, 348, 482, 501, 560, 561, 593, 614], "q = (1/2, 1/2, 0)": [43, 48, 58, 62, 74, 79, 82, 98, 100, 105, 112, 118, 126, 128, 136, 138, 146, 147, 160, 170, 197, 205, 206, 222, 232, 253, 257, 265, 277, 284, 289, 300, 328, 334, 344, 357, 475, 483, 531, 541, 622, 634], "q = (0, 1/2, 1/2)": [45, 50, 58, 65, 67, 71, 76, 84, 84, 92, 96, 106, 119, 131, 134, 139, 147, 167, 174, 178, 202, 203, 215, 218, 236, 240, 250, 266, 276, 290, 290, 319, 331, 334, 339, 348, 482, 516, 545, 571, 593, 611], "q = (1/2, 0, 1/2)": [49, 60, 67, 69, 72, 76, 76, 92, 97, 98, 110, 111, 116, 132, 137, 145, 148, 155, 166, 176, 199, 202, 207, 213, 238, 240, 248, 251, 277, 294, 306, 312, 334, 340, 345, 347, 479, 483, 528, 536, 621, 644], "q = (1/2, 1/2, 1/2)": [49, 61, 64, 65, 74, 80, 81, 93, 101, 105, 113, 117, 123, 126, 127, 137, 143, 148, 166, 174, 201, 205, 216, 219, 238, 243, 252, 263, 275, 286, 292, 301, 326, 340, 349, 351, 477, 487, 534, 539, 623, 635], "q = (1/2, 0, 0)": [52, 53, 67, 70, 72, 75, 79, 86, 103, 108, 110, 113, 115, 120, 127, 142, 147, 162, 163, 170, 193, 199, 208, 222, 233, 247, 250, 259, 285, 285, 295, 321, 331, 340, 341, 350, 477, 478, 529, 536, 626, 638]}, "dispersion_cm-1": {"(ζ, 0, 0)": {"ζ = 0": [0, 0, 0, 54, 67, 70, 80, 85, 94, 97, 104, 110, 113, 125, 128, 133, 141, 170, 171, 179, 196, 202, 213, 217, 220, 251, 255, 271, 282, 283, 313, 316, 332, 336, 343, 346, 484, 490, 548, 553, 592, 636], "ζ = 1/4*": [29, 38, 55, 66, 72, 76, 81, 86, 95, 98, 102, 111, 117, 119, 132, 139, 141, 162, 168, 176, 192, 204, 209, 219, 228, 247, 254, 269, 282, 287, 296, 322, 333, 337, 340, 349, 480, 486, 534, 546, 612, 637], "ζ = 1/2": [52, 53, 67, 70, 72, 75, 79, 86, 103, 108, 110, 113, 115, 120, 127, 142, 147, 162, 163, 170, 193, 199, 208, 222, 233, 247, 250, 259, 285, 285, 295, 321, 331, 340, 341, 350, 477, 478, 529, 536, 626, 638]}, "(0, ζ, 0)": {"ζ = 0": [0, 0, 0, 52, 67, 70, 80, 93, 97, 97, 104, 113, 117, 125, 126, 132, 141, 166, 171, 179, 196, 211, 213, 220, 235, 251, 259, 271, 281, 282, 313, 314, 330, 336, 337, 346, 484, 514, 553, 564, 592, 613], "ζ = 1/4*": [22, 29, 41, 52, 71, 71, 77, 86, 91, 94, 105, 112, 119, 127, 129, 137, 142, 161, 172, 178, 197, 205, 214, 226, 235, 245, 264, 269, 274, 285, 299, 323, 330, 336, 337, 347, 483, 507, 556, 563, 593, 614], "ζ = 1/2": [38, 46, 56, 58, 69, 72, 76, 81, 86, 86, 107, 110, 122, 123, 138, 142, 146, 152, 175, 178, 198, 209, 209, 219, 232, 244, 261, 267, 280, 281, 294, 325, 331, 336, 336, 348, 482, 501, 560, 561, 593, 614]}, "(0, 0, ζ)": {"ζ = 0": [0, 0, 0, 48, 67, 70, 80, 86, 93, 97, 104, 105, 113, 125, 129, 139, 141, 166, 171, 179, 196, 210, 213, 220, 240, 251, 260, 271, 282, 298, 313, 328, 334, 336, 346, 348, 484, 503, 553, 584, 592, 609], "ζ = 1/4*": [16, 21, 35, 44, 60, 74, 77, 87, 91, 101, 103, 107, 112, 120, 125, 143, 146, 160, 171, 178, 199, 209, 214, 219, 241, 246, 265, 271, 283, 295, 311, 328, 334, 335, 346, 350, 484, 503, 554, 584, 593, 609], "ζ = 1/2": [29, 35, 36, 49, 58, 69, 77, 86, 94, 97, 106, 109, 109, 115, 123, 148, 149, 155, 171, 174, 204, 207, 214, 218, 242, 244, 266, 274, 286, 290, 309, 329, 334, 334, 346, 351, 485, 502, 555, 584, 593, 608]}}, "density_of_states": {"bin_width_cm-1": 40, "percent_of_modes": [2, 13, 15, 12, 7, 10, 9, 7, 10, 0, 0, 2, 3, 4, 1, 4, 0]}, "mean_frequency_cm-1": 232, "mean_frequency_by_element_cm-1": {"Ba": 97, "As": 224, "F": 261}, "debye_temperature_of_the_mean_frequency_K": 446, "widest_gap_cm-1": 115, "branch_groups": [{"branches": 20, "range_cm-1": [0, 183], "kinetic_energy_percent": {"F": 54, "Ba": 29, "As": 17}}, {"branches": 16, "range_cm-1": [192, 357], "kinetic_energy_percent": {"F": 90}}, {"branches": 6, "range_cm-1": [472, 644], "kinetic_energy_percent": {"F": 81, "As": 19}}], "zero_point_energy_meV_per_atom": 43.2, "vibrational_free_energy_meV_per_atom": {"50 K": 43, "100 K": 39, "200 K": 22, "298 K": -4, "600 K": -126, "1000 K": -345}, "vibrational_entropy_J_per_K_mol_atoms": {"50 K": 3.7, "100 K": 10.4, "200 K": 21.7, "298 K": 29.9, "600 K": 46.1, "1000 K": 58.6}, "isochoric_heat_capacity_J_per_K_mol_atoms": {"50 K": 6.5, "100 K": 13.0, "200 K": 19.3, "298 K": 21.9, "600 K": 24.1, "1000 K": 24.6}, "isochoric_specific_heat_at_298_K_J_per_g_K": 0.498, "mean_on_site_force_constant_N_per_m": {"Ba": 97, "As": 369, "F": 103}, "rms_displacement_along_one_axis_at_298_K_Å": {"Ba": 0.114, "As": 0.116, "F": 0.152}, "rms_displacement_along_one_axis_at_0_K_Å": {"Ba": 0.04, "As": 0.044, "F": 0.072}, "rms_displacement_by_axis_at_298_K_Å": {"Ba": {"a": 0.105, "b": 0.118, "c": 0.119}, "As": {"a": 0.109, "b": 0.121, "c": 0.117}, "F": {"a": 0.147, "b": 0.157, "c": 0.149}}}, "structure": {"cell": {"a": 4.587, "b": 6.044, "c": 8.267, "alpha": 91.64, "beta": 103.64, "gamma": 90.13}, "sites": [["Ba", "2i", 0.1918, 0.2631, 0.3563], ["As", "2i", 0.323, 0.2186, 0.8441], ["F", "2i", 0.0596, 0.7401, 0.2565], ["F", "2i", 0.221, 0.956, 0.912], ["F", "2i", 0.2481, 0.3443, 0.0348], ["F", "2i", 0.3043, 0.5229, 0.6239], ["F", "2i", 0.3115, 0.0141, 0.6251]], "relaxed_in": "r²SCAN", "starting_structure": "a guess, made by putting other elements into another crystal's structure, and relaxing or resizing it with learned potentials"}, "ground_state": {"method": "r²SCAN", "program": "dft", "energy_above_hull_meV_per_atom": 0, "magnetic_order": "none"}, "notes_on_the_results": {"notes": ["The zone's boundary is listed only where a wave doubles the cell. The softest mode there has 69% of its kinetic energy on Ba and 22% on F."]}, "run_times": {"this_property": ["r²SCAN single point, 43 runs (14 atoms, 48 k-points): 16 to 23 s each on 4 vCPUs (Intel Xeon), summing to 15 min.", "r²SCAN single point, 147 runs (28 atoms, 24 k-points): 5 to 24 s each on 16 vCPUs, summing to 33 min.", "r²SCAN DFPT permittivity and Born charges with their ground state (14 atoms, 40 k-points, further k-points of its own for the field's response): 15 s on 16 vCPUs (Intel Xeon).", "phonopy, phonon spectrum and thermal properties from given force constants (14 atoms): 6 s on 4 vCPUs (AMD EPYC).", "phonopy, phonon density of states from given force constants (14 atoms): 3 s on 4 vCPUs (AMD EPYC).", "phonopy, phonon dispersion from given force constants (14 atoms): 1 s on 4 vCPUs (AMD EPYC).", "Together these used 9.8 vCPU-hours."]}}